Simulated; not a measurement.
{"material": "I-43m Li₃NbO₄(110) on P-4m2 InGaP₂(100) [zincblende (110)]", "family": "junctions of semiconductors and insulators", "design": {"substrate": "InGaP2", "film": "Li3NbO4", "fit": 1}, "method": "One abrupt interface between two stoichiometric slabs in vacuum, at 0 K, with the film strained to the substrate. Indices are on the axes of each space group's standard setting. Each crystal was relaxed beforehand in r²SCAN+rVV10 in VASP. The learned potential PET-MAD ranked its faces and endings, and with D3 chose the arrangement, and but for magnetic metals and some other magnets set the film's thinning and inner displacements and each slab's far face, which DFT holds as they are. r²SCAN+rVV10 in our DFT code (PAW, 480 eV, dipole correction) relaxed up to 6 Å on each side of the interface, and the same atoms of each slab alone, for up to three pairs of endings. The values are those of the pair with the highest work of separation less the cost of its two cuts, which is the potential's less what the bare slabs gain in DFT. Band edges are those of the unstrained bulk crystals in HSE06, plus any spin–orbit shift from r²SCAN in VASP, lined up by the atoms' potentials in each slab's middle, and followed to the interface along any field there.", "check_against_measurements": {"summary": "The valence offsets were compared with published measurements on 103 pairs, whatever face was measured, and the conduction offsets on 40, many of them derived from measured gaps. They were 0.91 and 0.93 eV off (root mean square). Half of the valence offsets were within 0.38 eV, but 19 missed by over 1 eV, and the worst by 3.9 eV. Sorted afterwards, those with a face that is said to be made neutral by a partly filled plane, or with a warning of a field, did no better than predicting no change, and those with a gap of over 6 eV were about 1.2 eV off. The work and the dipole are unchecked. About a fifth of the library was added after this comparison: most of its magnets, ordered alloys and semimetals, every crystal of over 24 atoms, and those with Pr, Nd or a noble gas.", "properties": {"valence offset": {"bar": "missed, with a mean error in a change of 0.92 eV, against a bar of 0.35 and 1.76 for predicting no change", "least_change_taken_as_resolved": "0.95 eV"}, "conduction offset": {"bar": "missed, with a mean error in a change of 0.70 eV, against a bar of 0.35 and 1.42 for predicting no change", "least_change_taken_as_resolved": "0.95 eV"}}}, "warnings": ["Under this face, InGaP₂'s ordered cell has planes with unlike shares of In and Ga, where a random alloy's are alike. So its bare levels and the values belong to this ordering and ending, and needn't be the alloy's.", "InGaP₂ is a small ordered cell, which stands for a crystal whose mixed atoms are usually disordered. Its gap and band edges may differ from a random one's by a few tenths of an eV.", "Only those faces of Li₃NbO₄ that have small cells were tried, so it may have one of lower energy.", "Nothing tests how far the two crystals would react in time, or whether this interface could be grown. Other faces, endings or oxygen contents can give very different values."], "caution": "Some of these results are doubtful; see the notes after them.", "substrate": {"formula": "InGaP2", "space_group": "P-4m2", "lattice_lengths_A": [3.985, 3.985, 5.709], "face": "(100)", "cells_in_the_ending": 1, "outer_planes_before_relaxing": "InP, GaP at 2.0 Å", "on_the_relaxed_bare_face": "each element's outermost atom lies at a depth of 0.0 Å for P, 0.6 Å for In and 2.1 Å for Ga", "hse06_gap_eV": 1.78, "r2scan_rvv10_gap_without_spin_orbit_coupling_eV": 1.39, "spin_orbit_coupling_included": true, "bare_ionisation_energy_eV": 5.42, "bare_electron_affinity_eV": 3.64}, "film": {"formula": "Li3NbO4", "space_group": "I-43m", "lattice_lengths_A": [8.359, 8.359, 8.359], "face": "(110)", "cells_in_the_ending": 1, "outer_planes_before_relaxing": "Li₂O₂, Li₃NbO₃ at 1.4 Å, O at 1.5 Å, Li₂Nb₂O₄ at 2.9 Å (the cut goes through a plane of Li₄O₄, and leaves it partly filled, with Li₂O₂)", "on_the_relaxed_bare_face": "each element's outermost atom lies at a depth of 0.0 Å for O, 0.2 Å for Li and 1.0 Å for Nb", "note": "The lattice lengths are the unstrained crystal's, and the bare levels the strained film's.", "hse06_gap_eV": 5.48, "r2scan_rvv10_gap_without_spin_orbit_coupling_eV": 4.44, "spin_orbit_coupling_included": true, "bare_ionisation_energy_eV": 7.09, "bare_electron_affinity_eV": 1.61}, "fit": "1 cell of Li₃NbO₄(110) on 2 of InGaP₂(100), with [1-11] along [011], in 45.5 Å² and 144 atoms; the film is strained by −3.4% and −4.7% in the plane and +3.0% along its normal", "values": {"valence_offset_eV": -2.55, "conduction_offset_eV": 1.15, "work_of_separation_J_per_m2": 0.62, "shortest_distance_across_A": 2.22, "interface_dipole_eV": -0.88, "alignment": "straddling (type I), with the lower conduction edge in InGaP₂ and the higher valence edge in InGaP₂"}, "standard_errors": {"work_of_separation_J_per_m2": 0.01, "valence_offset_eV": 0.12, "conduction_offset_eV": 0.12, "interface_dipole_eV": 0.29, "shortest_distance_across_A": 0.11}, "definitions": {"valence_offset_eV": "The film's valence edge less the substrate's.", "conduction_offset_eV": "The film's conduction edge less the substrate's.", "work_of_separation_J_per_m2": "The energy to part the interface into two relaxed slabs, with the film still strained.", "shortest_distance_across_A": "The shortest distance between an atom of the substrate and one of the film.", "interface_dipole_eV": "How far joining raises the film's levels against the substrate's, from where a common vacuum level puts them.", "standard_errors": "Rough allowances for tied endings, a field in a slab, charge in r²SCAN's bands or a semimetal's gap on the k-mesh. They aren't statistical, and leave out the method's own error."}, "search": ["the learned potential PET-MAD, with D3's dispersion, relaxed 48 placings of 4 pairs of endings, and has a work of separation of 0.67 J/m² for this one", "InGaP₂ ends, before relaxing and in one cell of its face, in InP, GaP at 2.0 Å", "Li₃NbO₄ ends, before relaxing and in one cell of its face, in Li₂O₂, Li₃NbO₃ at 1.4 Å, O at 1.5 Å, Li₂Nb₂O₄ at 2.9 Å (the cut goes through a plane of Li₄O₄, and leaves it partly filled, with Li₂O₂)", "InGaP₂'s indices are on its ordered cell's axes, and its (100) is the (110) face of its parent zincblende"], "other_endings": ["in the same DFT with InGaP₂ ending in GaP, InP at 2.0 Å, which ranks 0.03 J/m² behind: valence offset −2.78 eV, conduction offset +0.92 eV, dipole −1.45 eV and work of separation 0.59 J/m², with a bare ionisation energy of 5.76 eV for InGaP₂ and O–Ga nearest across (its joined cell's furthest atom, of Ga, moved 0.67 Å)", "in the same DFT with InGaP₂ ending in GaP, InP at 2.0 Å and Li₃NbO₄ ending in Li₂O₂, Li₃NbO₃ at 1.5 Å, O at 1.7 Å (the cut goes through a plane of Li₄O₄, and leaves it partly filled, with Li₂O₂), which ranks 0.14 J/m² behind: valence offset −2.85 eV, conduction offset +0.86 eV, dipole −1.39 eV and work of separation 0.65 J/m², with a bare ionisation energy of 5.76 eV for InGaP₂, a bare ionisation energy of 7.22 eV for Li₃NbO₄ and O–Ga nearest across (its joined cell's furthest atom, of Ga, moved 0.66 Å)", "another pair of endings ties with the first, in this ranking or in the potential's alone, so its values could have come first"], "bonding": "shortest distance across 2.22 Å (O–In, the film's atom first); contacts within 1.17 times their covalent radii and 0.7 Å of both atoms' shortest: O–In 2.2 per nm² at 2.22 Å, Li–P 4.4 per nm² at 2.47–2.68 Å", "structure": {"cell_A": [[3.985, 5.709, 0.0], [-3.985, 5.709, 0.0], [0.0, 0.0, 56.0]], "symbols": "Ga P In P Ga P In P Ga P In P Ga P In P Ga P In P Ga P In P Ga P In P Ga P In P Ga P In P Ga P In P Ga P In P Ga P In P O O Li Li Nb Li Li O Li O O O Li Li Nb Nb O O O O O O O Li O Li Li Nb Li Li O O O O Li Li Nb Li Li O Li O O O Li Li Nb Nb O O O O O O O Li O Li Li Nb Li Li O O O O Li Li Nb Li Li O Li O O O Li Li Nb Nb O O O O O O O Li O Li Li Nb Li Li O O", "substrate_atoms": 48, "positions_from_the_learned_potential_A": [[-2.0, 8.21, 7.48], [-0.0, 1.45, 6.78], [0.0, 0.02, 8.92], [1.99, 4.18, 9.09], [-1.99, 8.55, 11.07], [0.0, 1.52, 11.0], [0.0, 0.0, 13.02], [1.99, 4.16, 13.02], [1.99, 2.85, 15.02], [-0.0, 1.55, 15.02], [0.0, 0.0, 17.01], [1.99, 4.16, 17.01], [1.99, 2.85, 19.0], [-0.0, 1.55, 19.0], [0.0, 0.0, 20.99], [1.99, 4.16, 20.99], [1.99, 2.85, 22.99], [-0.0, 1.55, 22.99], [0.0, 0.01, 25.01], [1.99, 4.16, 24.95], [1.95, 2.88, 26.95], [0.0, 1.52, 27.05], [0.02, 11.25, 28.96], [1.96, 4.08, 28.95], [1.99, 8.21, 7.48], [-0.0, 7.16, 6.78], [0.0, 5.73, 8.92], [-1.99, 4.18, 9.09], [1.99, 8.55, 11.07], [0.0, 7.23, 11.0], [0.0, 5.71, 13.02], [-1.99, 4.16, 13.02], [1.99, 8.56, 15.02], [0.0, 7.26, 15.02], [0.0, 5.71, 17.01], [-1.99, 4.16, 17.01], [1.99, 8.56, 19.0], [0.0, 7.26, 19.0], [0.0, 5.71, 20.99], [-1.99, 4.16, 20.99], [1.99, 8.56, 22.99], [0.0, 7.26, 22.99], [-0.01, 5.71, 24.95], [-1.99, 4.14, 24.98], [-1.97, 2.87, 27.01], [-0.02, 7.32, 26.95], [-0.05, 5.37, 28.47], [-1.97, 3.99, 29.09], [-0.12, 0.8, 49.22], [-0.12, 9.21, 49.22], [2.02, 3.31, 49.04], [2.03, 6.69, 49.04], [-0.08, 10.71, 48.19], [-0.08, 2.04, 47.7], [-0.08, 7.97, 47.7], [1.91, 5.0, 48.01], [0.04, 5.0, 47.51], [-2.11, 7.87, 47.64], [1.88, 7.85, 47.65], [-2.09, 5.0, 47.61], [1.83, 6.32, 46.3], [1.83, 3.69, 46.29], [-1.98, 3.35, 46.25], [-1.98, 6.66, 46.25], [-0.05, 0.6, 46.3], [-0.05, 9.41, 46.3], [-0.12, 6.43, 46.27], [-0.12, 3.58, 46.27], [-2.13, 5.01, 44.88], [1.9, 7.91, 44.78], [-2.08, 7.81, 44.78], [-0.0, 5.01, 44.76], [1.92, 5.0, 44.79], [-0.06, 7.74, 44.57], [-0.06, 2.27, 44.56], [-0.22, 10.72, 44.57], [1.87, 6.58, 43.32], [1.87, 3.43, 43.32], [-0.09, 9.32, 43.33], [-0.09, 0.69, 43.33], [-0.09, 6.4, 43.15], [-0.09, 3.61, 43.15], [-2.12, 3.43, 43.16], [-2.12, 6.58, 43.16], [-0.22, 5.01, 41.91], [-0.07, 7.97, 41.88], [-0.06, 2.04, 41.88], [-2.06, 5.01, 41.71], [-0.01, 10.72, 41.68], [1.89, 7.82, 41.66], [-2.09, 7.91, 41.67], [1.85, 5.01, 41.57], [-2.21, 6.33, 40.2], [-2.21, 3.67, 40.2], [2.02, 3.35, 40.2], [2.01, 6.67, 40.2], [-0.06, 6.32, 40.2], [-0.05, 3.68, 40.2], [-0.14, 0.71, 40.2], [-0.13, 9.31, 40.2], [1.85, 5.01, 38.83], [-2.09, 7.91, 38.73], [1.89, 7.82, 38.73], [-0.01, 10.72, 38.71], [-2.06, 5.01, 38.69], [-0.06, 2.04, 38.51], [-0.07, 7.98, 38.51], [-0.22, 5.01, 38.48], [-2.12, 6.58, 37.23], [-2.12, 3.43, 37.24], [-0.09, 3.61, 37.25], [-0.09, 6.4, 37.25], [-0.09, 0.69, 37.06], [-0.09, 9.32, 37.06], [1.87, 3.43, 37.07], [1.87, 6.58, 37.07], [-0.22, 10.71, 35.83], [-0.07, 2.27, 35.84], [-0.06, 7.75, 35.82], [1.92, 5.01, 35.62], [0.0, 5.0, 35.63], [-2.09, 7.8, 35.6], [1.9, 7.91, 35.6], [-2.13, 5.01, 35.51], [1.82, 6.31, 34.08], [1.82, 3.66, 34.13], [-1.98, 3.36, 34.13], [-1.96, 6.63, 34.13], [-0.06, 0.6, 34.07], [-0.04, 9.39, 34.12], [-0.1, 6.43, 34.09], [-0.12, 3.58, 34.13], [-2.12, 5.0, 32.8], [1.96, 7.86, 32.71], [-2.12, 7.82, 32.72], [0.04, 4.99, 32.83], [1.93, 4.92, 32.56], [-0.04, 7.91, 32.71], [-0.05, 2.09, 32.8], [-0.2, 10.74, 32.28], [2.23, 7.72, 30.87], [2.04, 3.23, 31.26], [-0.06, 9.21, 31.33], [-0.21, 0.72, 30.95]], "relaxed_positions_A": [[-2.0, 8.21, 7.48], [-0.0, 1.45, 6.78], [0.0, 0.02, 8.92], [1.99, 4.18, 9.09], [-1.99, 8.55, 11.07], [0.0, 1.52, 11.0], [0.0, 0.0, 13.02], [1.99, 4.16, 13.02], [1.99, 2.85, 15.02], [0.0, 1.55, 15.02], [0.0, 0.0, 17.01], [1.99, 4.16, 17.01], [1.99, 2.85, 19.0], [0.0, 1.55, 19.0], [0.0, 0.0, 20.99], [1.99, 4.16, 20.99], [1.99, 2.85, 22.99], [0.0, 1.55, 22.99], [-0.01, 0.01, 25.01], [1.98, 4.17, 24.95], [1.94, 2.9, 26.95], [-0.01, 1.53, 27.05], [0.02, 11.24, 28.95], [1.94, 4.09, 28.96], [1.99, 8.21, 7.48], [-0.0, 7.16, 6.78], [0.0, 5.73, 8.92], [-1.99, 4.18, 9.09], [1.99, 8.55, 11.07], [0.0, 7.23, 11.0], [0.0, 5.71, 13.02], [-1.99, 4.16, 13.02], [1.99, 8.56, 15.02], [0.0, 7.26, 15.02], [0.0, 5.71, 17.01], [-1.99, 4.16, 17.01], [1.99, 8.56, 19.0], [0.0, 7.26, 19.0], [0.0, 5.71, 20.99], [-1.99, 4.16, 20.99], [1.99, 8.56, 22.99], [0.0, 7.26, 22.99], [-0.01, 5.72, 24.97], [-2.0, 4.16, 24.98], [-1.97, 2.89, 27.0], [-0.03, 7.34, 26.96], [-0.06, 5.4, 28.5], [-1.98, 3.99, 29.09], [-0.1, 0.76, 49.24], [-0.1, 9.17, 49.24], [2.04, 3.28, 49.06], [2.05, 6.66, 49.06], [-0.06, 10.68, 48.21], [-0.06, 2.01, 47.72], [-0.06, 7.93, 47.72], [1.93, 4.97, 48.03], [0.06, 4.97, 47.53], [-2.09, 7.83, 47.66], [1.9, 7.82, 47.67], [-2.07, 4.97, 47.63], [1.85, 6.29, 46.32], [1.85, 3.65, 46.31], [-1.96, 3.32, 46.27], [-1.96, 6.62, 46.27], [-0.03, 0.57, 46.32], [-0.03, 9.37, 46.32], [-0.1, 6.4, 46.29], [-0.1, 3.55, 46.29], [-2.11, 4.97, 44.9], [1.92, 7.88, 44.8], [-2.06, 7.77, 44.8], [0.02, 4.97, 44.78], [1.94, 4.97, 44.81], [-0.04, 7.71, 44.59], [-0.04, 2.24, 44.58], [-0.2, 10.68, 44.59], [1.89, 6.55, 43.34], [1.89, 3.4, 43.34], [-0.07, 9.28, 43.35], [-0.07, 0.66, 43.35], [-0.07, 6.37, 43.17], [-0.07, 3.57, 43.17], [-2.1, 3.4, 43.18], [-2.1, 6.55, 43.18], [-0.2, 4.97, 41.93], [-0.05, 7.94, 41.9], [-0.04, 2.01, 41.9], [-2.04, 4.97, 41.73], [0.01, 10.69, 41.7], [1.91, 7.79, 41.68], [-2.07, 7.87, 41.69], [1.87, 4.98, 41.59], [-2.19, 6.3, 40.22], [-2.19, 3.64, 40.22], [2.04, 3.31, 40.22], [2.03, 6.64, 40.22], [-0.04, 6.28, 40.22], [-0.03, 3.65, 40.22], [-0.12, 0.68, 40.22], [-0.11, 9.27, 40.22], [1.87, 4.98, 38.85], [-2.07, 7.87, 38.75], [1.91, 7.79, 38.75], [0.01, 10.69, 38.73], [-2.04, 4.97, 38.71], [-0.05, 2.0, 38.53], [-0.05, 7.94, 38.53], [-0.2, 4.97, 38.5], [-2.1, 6.55, 37.25], [-2.1, 3.4, 37.26], [-0.07, 3.57, 37.27], [-0.07, 6.37, 37.27], [-0.07, 0.66, 37.08], [-0.07, 9.28, 37.08], [1.89, 3.4, 37.09], [1.89, 6.55, 37.09], [-0.2, 10.68, 35.85], [-0.05, 2.24, 35.84], [-0.04, 7.72, 35.83], [1.94, 4.97, 35.64], [0.02, 4.97, 35.65], [-2.07, 7.76, 35.62], [1.92, 7.88, 35.62], [-2.11, 4.98, 35.53], [1.84, 6.29, 34.09], [1.84, 3.62, 34.14], [-1.97, 3.33, 34.14], [-1.95, 6.6, 34.14], [-0.05, 0.57, 34.09], [-0.03, 9.35, 34.15], [-0.09, 6.4, 34.11], [-0.1, 3.55, 34.14], [-2.11, 4.97, 32.82], [1.96, 7.83, 32.72], [-2.11, 7.8, 32.73], [0.06, 4.96, 32.85], [1.95, 4.89, 32.59], [-0.03, 7.87, 32.72], [-0.04, 2.06, 32.76], [-0.18, 10.71, 32.29], [2.21, 7.72, 30.87], [2.05, 3.21, 31.28], [-0.05, 9.18, 31.34], [-0.2, 0.7, 30.98]], "largest_force_eV_per_A": 0.026}, "notes_on_the_results": {"warnings": ["Li₃NbO₄'s bare levels, and so the dipole, are those of its partly filled plane, and may be far from a real surface's. So may the line-up, where the crystals hardly bond.", "The joined cell has rearranged, moving an atom of Li in Li₃NbO₄ by 1.2 Å, and another search could end elsewhere."]}, "run_times": ["structure search with the learned potential PET-MAD and D3 (144 atoms): 426 s on 16 vCPUs (AMD EPYC).", "r²SCAN+rVV10 potentials and edges of a bulk crystal in our DFT code, 2 runs (4 to 32 atoms): 5 to 9 s each on 16 vCPUs (AMD EPYC).", "HSE06 band edges of a bulk crystal in our DFT code (4 atoms): 8 s on 16 vCPUs (AMD EPYC).", "HSE06 band edges of a bulk crystal in our DFT code (32 atoms): 17 s on 60 vCPUs (AMD EPYC).", "r²SCAN+rVV10 relaxation of a slab in our DFT code, 7 runs (48 to 144 atoms): 52 to 738 s each on 16 vCPUs (AMD EPYC, Intel Xeon).", "r²SCAN+rVV10 single point of a slab in our DFT code, 7 runs (48 to 144 atoms): 31 to 192 s each on 16 vCPUs (AMD EPYC)."]}